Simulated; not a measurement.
{"formula": "YCu4", "space_group": "I4/mmm", "property": "plasma frequency and Fermi velocity", "method": {"name": "r²SCAN", "program": "The DFT code and BoltzTraP2 26.3.1", "known_error": "In our tests on 28 metals, its plasma frequencies missed the measured ones by 13% in the median and were mostly too high, most of all in the magnets Fe and FeSn, at 1.7 and 2.6 times the measured."}, "notes": ["BoltzTraP2 interpolated the bands from 240 irreducible k-points. The sums over the Fermi surface are at 300 K, without spin–orbit coupling. The plasma frequency is Drude's, unscreened. All electrons are taken to have one mean free path λ, which isn't calculated. Correlations that make electrons heavier are left out."], "structure": {"cell": {"a": 5.815, "c": 4.5}, "sites": [["Y", "2a", 0, 0, 0], ["Cu", "8j", 0.1973, 0.5, 0]], "relaxed_in": "r²SCAN", "starting_structure": "a guess, made by putting other elements into a known structure and scaling its cell"}, "values": {"plasma_frequency_eV": 5.96, "rms_fermi_velocity_1e5_m_per_s": 7.32, "resistivity_times_mean_free_path_1e-16_ohm_m2": 10.6, "lowest_plasma_frequency_eV": 4.87, "highest_plasma_frequency_eV": 6.43, "resistivity_times_mean_free_path_along_best_axis_1e-16_ohm_m2": 9.25, "resistivity_times_mean_free_path_along_worst_axis_1e-16_ohm_m2": 14.9}, "ground_state": {"method": "r²SCAN", "program": "dft", "energy_above_hull_meV_per_atom": 91, "magnetic_order": "none"}, "notes_on_the_results": {"notes": ["The plasma frequency is 6.43 eV in the ab plane and 4.87 along c, with a root mean square of 5.96. On their own k-mesh, these sums have 0.39 states per eV and atom at the Fermi level.", "The resistivity times λ is 9.25 × 10⁻¹⁶ Ω m² in the ab plane and 14.9 along c, with a harmonic mean of 10.6.", "The remaining notes are on the crystal's structure and ground state.", "The crystal's relaxation began in space group I4/m with 5 atoms in the primitive cell, and ended within 0.03 Å of the higher symmetry of space group I4/mmm."]}, "run_times": {"this_property": ["r²SCAN single point with band energies, 3 runs (5 atoms, 9×9×9 k-mesh): from 10 s (bands at 102 k-points) to 17 s (bands at 320 k-points) on 4 vCPUs (AMD EPYC), summing to 42 s.", "BoltzTraP2, band interpolation and Boltzmann transport, 2 runs (5 atoms, 5 bands): 11 s (102 irreducible k-points) and 12 s (240 irreducible k-points) on 4 vCPUs (AMD EPYC).", "Together these used 4.3 vCPU-minutes."]}}